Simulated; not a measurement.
{"formula": "RaBe2As2", "space_group": "I4/mmm", "property": "orbital make-up of the electronic states", "method": {"name": "r²SCAN, with Löwdin's projections of the states", "program": "our DFT code", "known_error": "In our tests on 61 crystals, our DFT code and VASP agreed within 0.05 eV on a centre and 1 point on a share nine times in ten, but another choice of orbitals often changes a share by 10 to 60% of itself, and typically moves a centre by 0.1 eV, or by 0.3 for an early metal's d and 0.7 for a metal's p."}, "notes": ["Our DFT code projects the states on free atoms' orbitals, made orthogonal by Löwdin's method, and our own script averages over energy, so counts and shares are approximate.", "A shell's centre is the mean energy of the middle 80% of its filled states, over all its element's atoms, and its marks are the means around their 10% and 90% points. Its count includes its share of the bonds, so a formally empty shell has one too.", "Energies are from the valence-band top, and states are counted down to −17 eV. A shell may have gaps between its marks, so its centre is a mean and needn't be a level. Weight in a distant band can pull a mark far out, and the centre too.", "The shares of the highest filled and the lowest empty state are means over any states that are degenerate with them. Those within 0.3 eV can differ, since a flatter band nearby can outweigh that state.", "The rest of the states lies in shells that aren't named, such as most elements' outer s, or in no orbital, as between the atoms. Most metals' empty p shells aren't projected on, so their neighbours' counts and shares take in part of that weight.", "The empty d shell of Ra is projected on for the shares, and not for the counts.", "The d shell of Ra is wide enough to take in part of the neighbours' states, so its weight in the filled states can be too high.", "The values leave out spin–orbit coupling.", "The remaining notes are on the crystal's structure and ground state.", "Rough estimates, from structures that learned potentials relaxed, put some other structures of this formula higher, and DFT didn't calculate them.", "Nearly all the compounds of Ra from which the hull is built are copies of like elements' compounds, so a missing competing phase is likelier than usual.", "With spin–orbit coupling a gap in r²SCAN is usually too narrow, so it needn't be nearer the real one than the gap without."], "values": {"filled_shells": {"As 4s": {"electrons_per_atom": 1.4, "centre_eV": -10.55, "lower_mark_eV": -12.5, "upper_mark_eV": -5.7}, "As 4p": {"electrons_per_atom": 4.1, "centre_eV": -2.73, "lower_mark_eV": -5.0, "upper_mark_eV": -0.8}}, "shares_within_0.3_eV_of_the_valence_band_top_percent": {"As 4p": 88, "Ra 6d": 5, "the rest": 6}, "shares_within_0.3_eV_of_the_conduction_band_bottom_percent": {"Ra 6d": 72, "As 4p": 2, "As 4s": 1, "the rest": 24}, "shares_of_the_highest_filled_state_percent": {"As 4p": 93, "the rest": 7}, "shares_of_the_lowest_empty_state_percent": {"Ra 6d": 77, "the rest": 23}}, "structure": {"cell": {"a": 3.916, "c": 13.485}, "sites": [["Ra", "2a", 0, 0, 0], ["Be", "4d", 0, 0.5, 0.25], ["As", "4e", 0, 0, 0.346]], "relaxed_in": "r²SCAN", "starting_structure": "a guess, made by putting other elements into another crystal's structure, with its cell estimated from like compounds, by learned potentials and a fit to DFT's volumes"}, "ground_state": {"method": "r²SCAN", "program": "our DFT code", "energy_above_hull_meV_per_atom": 0, "magnetic_order": "none"}, "notes_on_the_results": {"notes": ["The remaining notes are on the crystal's structure and ground state.", "At its size, the gap in r²SCAN is typically 20 to 40% too narrow, by our tests, and can be under half the real one."]}, "run_times": {"this_property": ["Our DFT code, r²SCAN single point with density of states, 2 runs (5 atoms, 8×8×8 k-mesh, 15×15×15 k-mesh for the density of states): 44 to 45 s each on 4 vCPUs (Intel Xeon).", "Of these, the runs added for the analysis of the shells (methods run: r²SCAN) used 3.0 vCPU-minutes.", "Of these, the runs added for the analysis of the band edges (methods run: r²SCAN) used 2.9 vCPU-minutes.", "A calculation may also rest on runs that weren't added for it."]}}